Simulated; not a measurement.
{"formula": "RbV2SbO8", "space_group": "C2/m", "property": "effective masses", "method": {"name": "r²SCAN without spin–orbit coupling or phonons, as the bare bands' conductivity masses, averaged over each edge's carriers at 300 K", "program": "The DFT code and BoltzTraP2 26.3.1", "known_error": "We have no test on bands as narrow as its holes', whose masses depend strongly on the functional, and whose real carriers often hop as small polarons, while in our tests the electrons' masses of 12 semiconductors were 8% off HSE06's."}, "notes": ["A carrier's mass is the harmonic mean over directions.", "The distance to the next band is the least at one k-point, among the states within 0.1 eV of the edge.", "Values are capped at 50 mₑ. A heavier mass is only rough, and the interpolation's noise can make it far too light.", "Coordinates of k are in the reciprocal axes of the conventional cell.", "The remaining notes are on the crystal's structure and ground state.", "In a chromate or an alkali metal's vanadate, the gap in r²SCAN can be too wide, as four were by 15 to 23% in our tests."], "structure": {"cell": {"a": 8.816, "b": 5.634, "c": 8.119, "beta": 94.5}, "sites": [["Rb", "2a", 0, 0, 0], ["V", "4i", 0.3728, 0, 0.6957], ["Sb", "2c", 0, 0, 0.5], ["O", "4i", 0.2224, 0, 0.5472], ["O", "4i", 0.3189, 0, 0.8805], ["O", "8j", 0.0177, 0.242, 0.3275]], "relaxed_in": "r²SCAN", "starting_structure": "a guess, made by putting other elements into another crystal's structure, and relaxing or resizing it with learned potentials"}, "values": {"electron_mass_mₑ": 2.7, "electron_masses_by_direction_mₑ": {"along b": 1.0, "along a": 8.8, "normal to the ab plane": "over 50"}, "electron_density_of_states_mass_mₑ": 8.8, "effective_density_of_conduction_states_at_300_K_per_cm3": 6.6e+20, "conduction_bottom_at": "near k = (0, 0.57, 0)", "distance_to_the_next_conduction_band_eV": 0.61, "hole_mass_mₑ": 3.8, "hole_masses_by_direction_mₑ": {"along b": 1.9, "at 17° from [10−1]": 4.0, "at 12° from [101]": "over 50"}, "hole_density_of_states_mass_mₑ": 6.4, "effective_density_of_valence_states_at_300_K_per_cm3": 4.1e+20, "valence_top_at": "zone-boundary point k = (0, 0, 0.5)", "distance_to_the_next_valence_band_eV": 0.26}, "ground_state": {"method": "r²SCAN", "program": "dft", "energy_above_hull_meV_per_atom": 0, "magnetic_order": "none"}, "notes_on_the_results": {"notes": ["Electrons, whose edge lies at a point near k = (0, 0.57, 0): 1.01 mₑ along b, 8.82 along a and 820 normal to the ab plane, with a harmonic mean of 2.72. Their density-of-states mass, with all bands and valleys, is 8.81 mₑ. At the edge's own wavevector, the next band lies 0.73 eV higher. Among the states within 0.1 eV of the edge, that vertical distance falls to about 0.61 eV.", "Holes, whose edge lies at the zone-boundary point k = (0, 0, 0.5): 1.91 mₑ along b, 3.97 at 17° from [10−1] and 80 at 12° from [101], with a harmonic mean of 3.81. Their density-of-states mass, with all bands and valleys, is 6.40 mₑ. At the edge's own wavevector, the next band lies 0.37 eV lower. Among the states within 0.1 eV of the edge, that vertical distance falls to about 0.26 eV."]}, "run_times": {"this_property": ["r²SCAN single point with band energies, 5 runs (12 atoms, 48 k-points): from 6 s (bands at 288 k-points) to 17 s (bands at 320 k-points) on 16 vCPUs, summing to 56 s.", "r²SCAN single point with band energies (12 atoms, 48 k-points, bands at 1 k-point): 10 s on 4 vCPUs (Intel Xeon).", "BoltzTraP2, band interpolation and Boltzmann transport (12 atoms, 4 bands, 596 irreducible k-points): 7 s on 4 vCPUs (AMD EPYC).", "Together these used 16 vCPU-minutes."]}}